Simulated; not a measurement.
{"series": "Thermal ALD on TiN(100) from TiBr4", "what_changes": "the co-reactant", "about": "These values are gathered from the members' own records, and the series may have further members that aren't given here. A pair of members is compared in the methods that have both. The methods disagree on it if two put it in opposite orders, each by more than any stated margin, and it's otherwise too close to tell if one is within that margin. Signs are counted likewise. A percentage is null where the mean size is within the margin. Agreement between methods doesn't show that they're right.", "quantities": [{"quantity": "the lowest temperature at which the film grows, limited or not, in K", "methods_and_checks": ["Our own mean-field simulations of thermal ALD on one face of the film, every 25 °C from 50 to 650 °C, with rate constants from plane-wave DFT: rev-vdW-DF2's structures and vibrations, and each functional's single points. Doses are 10 Pa of the precursor for 2 s and 100 Pa of each co-reactant for 10 s. optB88-vdW is close kin to rev-vdW-DF2, and RPBE has no dispersion, which can give a molecule a false barrier to landing. The model has only the film's own surface and buries free carbon only where a quantity says so, so it can miss the decomposition that ends a real window. It assumes that by-products never return, so that an uphill cycle can run, that a dose of Si or B limits itself, and that just one layer of a compound film can react in a cycle, and mixes freely. It also assumes that H and a co-reactant's own species don't crowd the precursor's, though in DFT's layers they do. Many windows rest on that, so a note gives rev-vdW-DF2's value with shared crowding where it differs. Each cycle has its own list of steps, whose choice can change a carbon-bearing precursor's growth hundreds of times, and decide whether there is any. A full layer can jam, since a step's products need their whole size in it, which can give a false lack of growth. Growth can be very sensitive to those sizes: making one residue 7% smaller cut one cycle's a hundredfold, and giving fragments that differ only in H their own sizes, in place of one, moved some onsets by over 200 K, in several functionals alike. Growth counts as the film's where it's near its composition, the precursor doesn't go on depositing with its residues, and no one foreign solid stays favoured, with over one atom a nm² of its foreign elements on the face, through all the doses (in unlimited growth, the precursor's) of the last cycle, or of most of the last ones where they swing. One usually is after some dose, so a real film may be impure. Growth doesn't count as self-limited where a longer dose of the precursor, or of a co-reactant with Al or Zn, was found to raise the deposit steeply, to several layers. All four functionals put every checked deposition from a halide, a carbonyl or RuO4 too far uphill, by about half of its enthalpy's mean size, so a lack of growth, or etching, may be false even where they agree. This model missed our pass mark against published processes (70% of each outcome right, and temperatures within 50 K, better than guessing their median and 75% in order). So did an earlier version, whose cases guided its changes. It ran at its own doses, on flat faces, and is fitted to no case, but wasn't built blind to any. Growth counted, self-limited or not, at any temperature that the paper tried, unless one foreign solid stayed favoured. The figures are rev-vdW-DF2's. Its new cases are too few for a pass. Of 6 processes that grew the metal, it grew it in 3, but all of those are just old cases with one more dose. In 6 that grew an oxide or a nitride, it grew no metal, but nothing else either. For 7 precursors, its temperatures of decomposition were a mean 219 K from the published ones (42% of the absolute temperature; +162 K with its sign), or 120 K (23%; +40 K) if their carbon can become graphite, against 85 K for guessing their median. Many of the published ones are only upper bounds, and one is disputed. On the old cases, which are no test of the changes, it grew the metal in 19 of the 24 that did (RPBE in 4, and rev-vdW-DF2 in 2 if every adsorbate crowds every other), and wrongly in 3 of the 11 that didn't. It was off by 78 K (16%; +58 K) in 18 lowest reported temperatures of growth, against 47 K for guessing, and by 267 K (50%; +255 K) in 8 of decomposition, or 126 K (24%; +37 K) with graphite, against 86 K. Temperatures outside 50 to 650 °C count as those ends, and without graphite 9 of the 15 precursors didn't decompose below 650 °C. Most of the processes that grew the metal burn the ligands of Ru, Rh or Ir, and none confirms the model's growth from a chloride, or of a silicide or an aluminide. The model also missed our pass mark on published processes for Co, Cu, Ni, Pt, W and four nitrides, with no silicide or aluminide among them. They were listed beforehand, but the model was then changed after runs on closely related cycles, and a few weren't calculated. In rev-vdW-DF2 it grew the metal in 13 of 15 that did (7 if every adsorbate crowds every other, and 4 in RPBE), though two of those were only a Cu precursor's own decomposition. The count stayed at 13 until more of nitrogen's steps were added, which made it 14, but that came after these results had been seen, so the gain is no test. It grew the metal in just 2 of 12 more that had been set aside as poorer tests. It grew a conducting nitride in 2 of 10 that did, and only from 450 °C. Of 28 that gave an oxide, another nitride or nothing, it wrongly grew the conductor in 11 (4 with that crowding), and nothing in 14. With O₂ or O₃ as the only co-reactant, all 12 processes of Co, Cu, Ni and W really gave oxides, but it gave the metal in 7. It was off by a mean 122 K (23% of the absolute temperature; +89 K with its sign) in 11 lowest reported temperatures of growth, most of all on the nitrides, against 79 K for guessing their median. In 11 temperatures of decomposition, many only bounds and none on Cu or Ni, it was off by 264 K (51%; +264 K), or 135 K (26%; +84 K) with graphite, against 66 K. Those figures count as 650 °C the 2 that didn't grow below that, and the 7 that didn't decompose (1 with graphite)."], "members": [{"member": "(CH3)2NNH2", "note": "None up to 923 K in RPBE. On a nitride the model has only some of the states through which a real cycle may run, and the metal has to lose its halogens and organic ligands before it joins the film. That can decide the outcome, so a lack of growth may be false. Whether the film grows up to 400 °C in rev-vdW-DF2 is reversed if a metal atom can join or leave the film with one halogen, as at a kink.", "rev-vdW-DF2": 698.0, "r²SCAN+rVV10": 773.0, "optB88-vdW": 723.0}, {"member": "(CH3)3CNH2", "note": "None up to 923 K in RPBE. With shared crowding, 798 K. On a nitride the model has only some of the states through which a real cycle may run, and the metal has to lose its halogens and organic ligands before it joins the film. That can decide the outcome, so a lack of growth may be false.", "rev-vdW-DF2": 773.0, "r²SCAN+rVV10": 798.0, "optB88-vdW": 723.0}, {"member": "H2 and then NH3", "note": "None up to 923 K in RPBE. With shared crowding, 748 K. On a nitride the model has only some of the states through which a real cycle may run, and the metal has to lose its halogens and organic ligands before it joins the film. That can decide the outcome, so a lack of growth may be false. Whether the film grows up to 400 °C in rev-vdW-DF2 is reversed if a metal atom can join or leave the film with one halogen, as at a kink.", "rev-vdW-DF2": 723.0, "r²SCAN+rVV10": 773.0, "optB88-vdW": 723.0}, {"member": "N2H4", "note": "None up to 923 K in r²SCAN+rVV10 and RPBE. With shared crowding, 723 K. On a nitride the model has only some of the states through which a real cycle may run, and the metal has to lose its halogens and organic ligands before it joins the film. That can decide the outcome, so a lack of growth may be false. Whether the film grows up to 400 °C in rev-vdW-DF2 is reversed if a metal atom can join or leave the film with one halogen, as at a kink.", "rev-vdW-DF2": 748.0, "optB88-vdW": 748.0}, {"member": "NH3", "note": "None up to 923 K in RPBE. With shared crowding, 773 K. On a nitride the model has only some of the states through which a real cycle may run, and the metal has to lose its halogens and organic ligands before it joins the film. That can decide the outcome, so a lack of growth may be false. Whether the film grows up to 400 °C in rev-vdW-DF2 is reversed if a metal atom can join or leave the film with one halogen, as at a kink.", "rev-vdW-DF2": 748.0, "r²SCAN+rVV10": 823.0, "optB88-vdW": 748.0}, {"member": "NH3 and then H2", "note": "None up to 923 K in RPBE. With shared crowding, 748 K. On a nitride the model has only some of the states through which a real cycle may run, and the metal has to lose its halogens and organic ligands before it joins the film. That can decide the outcome, so a lack of growth may be false. Whether the film grows up to 400 °C in rev-vdW-DF2 is reversed if a metal atom can join or leave the film with one halogen, as at a kink.", "rev-vdW-DF2": 723.0, "r²SCAN+rVV10": 773.0, "optB88-vdW": 723.0}], "agreement": {"margin": 25.0, "all methods": {"on_each_member's_sign": {"agree": 6, "disagree": 0}, "on_each_pair's_order": {"agree": 0, "disagree": 0, "too_close_to_tell": 15}}, "optB88-vdW against rev-vdW-DF2": {"on_each_member's_sign": {"agree": 6, "disagree": 0}, "on_each_pair's_order": {"agree": 0, "disagree": 0, "too_close_to_tell": 15}, "mean_difference": -4.17, "mean_absolute_difference_as_percent_of_the_mean_size": 1.7, "mean_absolute_difference_in_changes_between_members_as_percent_of_their_mean_size": 78.9}, "r²SCAN+rVV10 against rev-vdW-DF2": {"on_each_member's_sign": {"agree": 5, "disagree": 0}, "on_each_pair's_order": {"agree": 1, "disagree": 0, "too_close_to_tell": 9}, "mean_difference": 55.0, "mean_absolute_difference_as_percent_of_the_mean_size": 7.5, "mean_absolute_difference_in_changes_between_members_as_percent_of_their_mean_size": 71.4}}}, {"quantity": "the width of the film's window of self-limited growth up to 400 °C, in K (25 for each temperature in it)", "methods_and_checks": ["Our own mean-field simulations of thermal ALD on one face of the film, every 25 °C from 50 to 650 °C, with rate constants from plane-wave DFT: rev-vdW-DF2's structures and vibrations, and each functional's single points. Doses are 10 Pa of the precursor for 2 s and 100 Pa of each co-reactant for 10 s. optB88-vdW is close kin to rev-vdW-DF2, and RPBE has no dispersion, which can give a molecule a false barrier to landing. The model has only the film's own surface and buries free carbon only where a quantity says so, so it can miss the decomposition that ends a real window. It assumes that by-products never return, so that an uphill cycle can run, that a dose of Si or B limits itself, and that just one layer of a compound film can react in a cycle, and mixes freely. It also assumes that H and a co-reactant's own species don't crowd the precursor's, though in DFT's layers they do. Many windows rest on that, so a note gives rev-vdW-DF2's value with shared crowding where it differs. Each cycle has its own list of steps, whose choice can change a carbon-bearing precursor's growth hundreds of times, and decide whether there is any. A full layer can jam, since a step's products need their whole size in it, which can give a false lack of growth. Growth can be very sensitive to those sizes: making one residue 7% smaller cut one cycle's a hundredfold, and giving fragments that differ only in H their own sizes, in place of one, moved some onsets by over 200 K, in several functionals alike. Growth counts as the film's where it's near its composition, the precursor doesn't go on depositing with its residues, and no one foreign solid stays favoured, with over one atom a nm² of its foreign elements on the face, through all the doses (in unlimited growth, the precursor's) of the last cycle, or of most of the last ones where they swing. One usually is after some dose, so a real film may be impure. Growth doesn't count as self-limited where a longer dose of the precursor, or of a co-reactant with Al or Zn, was found to raise the deposit steeply, to several layers. All four functionals put every checked deposition from a halide, a carbonyl or RuO4 too far uphill, by about half of its enthalpy's mean size, so a lack of growth, or etching, may be false even where they agree. This model missed our pass mark against published processes (70% of each outcome right, and temperatures within 50 K, better than guessing their median and 75% in order). So did an earlier version, whose cases guided its changes. It ran at its own doses, on flat faces, and is fitted to no case, but wasn't built blind to any. Growth counted, self-limited or not, at any temperature that the paper tried, unless one foreign solid stayed favoured. The figures are rev-vdW-DF2's. Its new cases are too few for a pass. Of 6 processes that grew the metal, it grew it in 3, but all of those are just old cases with one more dose. In 6 that grew an oxide or a nitride, it grew no metal, but nothing else either. For 7 precursors, its temperatures of decomposition were a mean 219 K from the published ones (42% of the absolute temperature; +162 K with its sign), or 120 K (23%; +40 K) if their carbon can become graphite, against 85 K for guessing their median. Many of the published ones are only upper bounds, and one is disputed. On the old cases, which are no test of the changes, it grew the metal in 19 of the 24 that did (RPBE in 4, and rev-vdW-DF2 in 2 if every adsorbate crowds every other), and wrongly in 3 of the 11 that didn't. It was off by 78 K (16%; +58 K) in 18 lowest reported temperatures of growth, against 47 K for guessing, and by 267 K (50%; +255 K) in 8 of decomposition, or 126 K (24%; +37 K) with graphite, against 86 K. Temperatures outside 50 to 650 °C count as those ends, and without graphite 9 of the 15 precursors didn't decompose below 650 °C. Most of the processes that grew the metal burn the ligands of Ru, Rh or Ir, and none confirms the model's growth from a chloride, or of a silicide or an aluminide. The model also missed our pass mark on published processes for Co, Cu, Ni, Pt, W and four nitrides, with no silicide or aluminide among them. They were listed beforehand, but the model was then changed after runs on closely related cycles, and a few weren't calculated. In rev-vdW-DF2 it grew the metal in 13 of 15 that did (7 if every adsorbate crowds every other, and 4 in RPBE), though two of those were only a Cu precursor's own decomposition. The count stayed at 13 until more of nitrogen's steps were added, which made it 14, but that came after these results had been seen, so the gain is no test. It grew the metal in just 2 of 12 more that had been set aside as poorer tests. It grew a conducting nitride in 2 of 10 that did, and only from 450 °C. Of 28 that gave an oxide, another nitride or nothing, it wrongly grew the conductor in 11 (4 with that crowding), and nothing in 14. With O₂ or O₃ as the only co-reactant, all 12 processes of Co, Cu, Ni and W really gave oxides, but it gave the metal in 7. It was off by a mean 122 K (23% of the absolute temperature; +89 K with its sign) in 11 lowest reported temperatures of growth, most of all on the nitrides, against 79 K for guessing their median. In 11 temperatures of decomposition, many only bounds and none on Cu or Ni, it was off by 264 K (51%; +264 K), or 135 K (26%; +84 K) with graphite, against 66 K. Those figures count as 650 °C the 2 that didn't grow below that, and the 7 that didn't decompose (1 with graphite)."], "members": [{"member": "(CH3)2NNH2", "note": "On a nitride the model has only some of the states through which a real cycle may run, and the metal has to lose its halogens and organic ligands before it joins the film. That can decide the outcome, so a lack of growth may be false. Whether the film grows up to 400 °C in rev-vdW-DF2 is reversed if a metal atom can join or leave the film with one halogen, as at a kink.", "rev-vdW-DF2": 0.0, "r²SCAN+rVV10": 0.0, "optB88-vdW": 0.0, "RPBE": 0.0}, {"member": "(CH3)3CNH2", "note": "On a nitride the model has only some of the states through which a real cycle may run, and the metal has to lose its halogens and organic ligands before it joins the film. That can decide the outcome, so a lack of growth may be false.", "rev-vdW-DF2": 0.0, "r²SCAN+rVV10": 0.0, "optB88-vdW": 0.0, "RPBE": 0.0}, {"member": "H2 and then NH3", "note": "On a nitride the model has only some of the states through which a real cycle may run, and the metal has to lose its halogens and organic ligands before it joins the film. That can decide the outcome, so a lack of growth may be false. Whether the film grows up to 400 °C in rev-vdW-DF2 is reversed if a metal atom can join or leave the film with one halogen, as at a kink.", "rev-vdW-DF2": 0.0, "r²SCAN+rVV10": 0.0, "optB88-vdW": 0.0, "RPBE": 0.0}, {"member": "N2H4", "note": "On a nitride the model has only some of the states through which a real cycle may run, and the metal has to lose its halogens and organic ligands before it joins the film. That can decide the outcome, so a lack of growth may be false. Whether the film grows up to 400 °C in rev-vdW-DF2 is reversed if a metal atom can join or leave the film with one halogen, as at a kink.", "rev-vdW-DF2": 0.0, "r²SCAN+rVV10": 0.0, "optB88-vdW": 0.0, "RPBE": 0.0}, {"member": "NH3", "note": "On a nitride the model has only some of the states through which a real cycle may run, and the metal has to lose its halogens and organic ligands before it joins the film. That can decide the outcome, so a lack of growth may be false. Whether the film grows up to 400 °C in rev-vdW-DF2 is reversed if a metal atom can join or leave the film with one halogen, as at a kink.", "rev-vdW-DF2": 0.0, "r²SCAN+rVV10": 0.0, "optB88-vdW": 0.0, "RPBE": 0.0}, {"member": "NH3 and then H2", "note": "On a nitride the model has only some of the states through which a real cycle may run, and the metal has to lose its halogens and organic ligands before it joins the film. That can decide the outcome, so a lack of growth may be false. Whether the film grows up to 400 °C in rev-vdW-DF2 is reversed if a metal atom can join or leave the film with one halogen, as at a kink.", "rev-vdW-DF2": 0.0, "r²SCAN+rVV10": 0.0, "optB88-vdW": 0.0, "RPBE": 0.0}], "agreement": {"margin": 25.0, "all methods but RPBE": {"on_each_member's_sign": {"agree": 0, "disagree": 0, "too_close_to_tell": 6}, "on_each_pair's_order": {"agree": 0, "disagree": 0, "too_close_to_tell": 15}}, "all methods": {"on_each_member's_sign": {"agree": 0, "disagree": 0, "too_close_to_tell": 6}, "on_each_pair's_order": {"agree": 0, "disagree": 0, "too_close_to_tell": 15}}, "r²SCAN+rVV10 against rev-vdW-DF2": {"on_each_member's_sign": {"agree": 0, "disagree": 0, "too_close_to_tell": 6}, "on_each_pair's_order": {"agree": 0, "disagree": 0, "too_close_to_tell": 15}, "mean_difference": 0.0, "mean_absolute_difference_as_percent_of_the_mean_size": null, "mean_absolute_difference_in_changes_between_members_as_percent_of_their_mean_size": null}, "optB88-vdW against rev-vdW-DF2": {"on_each_member's_sign": {"agree": 0, "disagree": 0, "too_close_to_tell": 6}, "on_each_pair's_order": {"agree": 0, "disagree": 0, "too_close_to_tell": 15}, "mean_difference": 0.0, "mean_absolute_difference_as_percent_of_the_mean_size": null, "mean_absolute_difference_in_changes_between_members_as_percent_of_their_mean_size": null}, "RPBE against rev-vdW-DF2": {"on_each_member's_sign": {"agree": 0, "disagree": 0, "too_close_to_tell": 6}, "on_each_pair's_order": {"agree": 0, "disagree": 0, "too_close_to_tell": 15}, "mean_difference": 0.0, "mean_absolute_difference_as_percent_of_the_mean_size": null, "mean_absolute_difference_in_changes_between_members_as_percent_of_their_mean_size": null}}}]}